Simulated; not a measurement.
{"material": "Fd-3m MgSc₂S₄(100) on P2/c YTaO₄(001)", "family": "junctions of semiconductors and insulators", "design": {"substrate": "YTaO4", "film": "MgSc2S4", "fit": 1}, "method": "One abrupt interface between two stoichiometric slabs in vacuum, at 0 K, with the film strained to the substrate. Indices are on the axes of each space group's standard setting. Each crystal was relaxed beforehand in r²SCAN+rVV10 in VASP. The learned potential PET-MAD ranked its faces and endings, and with D3 chose the arrangement, and but for magnetic metals and some other magnets set the film's thinning and inner displacements and each slab's far face, which DFT holds as they are. r²SCAN+rVV10 in our DFT code (PAW, 480 eV, dipole correction) relaxed up to 6 Å on each side of the interface, and the same atoms of each slab alone, for up to three pairs of endings. The values are those of the pair with the highest work of separation less the cost of its two cuts, which is the potential's less what the bare slabs gain in DFT. Band edges are those of the unstrained bulk crystals in HSE06, plus any spin–orbit shift from r²SCAN in VASP, lined up by the atoms' potentials in each slab's middle, and followed to the interface along any field there.", "check_against_measurements": {"summary": "The valence offsets were compared with published measurements on 103 pairs, whatever face was measured, and the conduction offsets on 40, many of them derived from measured gaps. They were 0.91 and 0.93 eV off (root mean square). Half of the valence offsets were within 0.38 eV, but 19 missed by over 1 eV, and the worst by 3.9 eV. Sorted afterwards, those with a face that is said to be made neutral by a partly filled plane, or with a warning of a field, did no better than predicting no change, and those with a gap of over 6 eV were about 1.2 eV off. The work and the dipole are unchecked. About a fifth of the library was added after this comparison: most of its magnets, ordered alloys and semimetals, every crystal of over 24 atoms, and those with Pr, Nd or a noble gas.", "properties": {"valence offset": {"bar": "missed, with a mean error in a change of 0.92 eV, against a bar of 0.35 and 1.76 for predicting no change", "least_change_taken_as_resolved": "0.95 eV"}, "conduction offset": {"bar": "missed, with a mean error in a change of 0.70 eV, against a bar of 0.35 and 1.42 for predicting no change", "least_change_taken_as_resolved": "0.95 eV"}}}, "known_limit": "Our DFT code often warns that a k-mesh, which is shifted off Γ, lacks the crystal's symmetry. For 107 bulk crystals with that warning, the HSE06 gaps were within 0.1 eV of VASP's. Its effect on the slabs is untested.", "warnings": ["Nothing tests how far the two crystals would react in time, or whether this interface could be grown. Other faces, endings or oxygen contents can give very different values."], "caution": "Some of these results are doubtful; see the notes after them.", "substrate": {"formula": "YTaO4", "space_group": "P2/c", "lattice_lengths_A": [5.108, 5.432, 5.293], "face": "(001)", "cells_in_the_ending": 1, "outer_planes_before_relaxing": "O, O at 0.5 Å, YTa at 1.3 Å, O at 2.1 Å (the cut goes through a plane of O₂, and leaves it partly filled, with O)", "on_the_relaxed_bare_face": "each element's outermost atom lies at a depth of 0.0 Å for O, 1.1 Å for Ta and 1.1 Å for Y", "hse06_gap_eV": 5.63, "r2scan_rvv10_gap_without_spin_orbit_coupling_eV": 4.56, "spin_orbit_coupling_included": true, "bare_ionisation_energy_eV": 8.63, "bare_electron_affinity_eV": 3.0}, "film": {"formula": "MgSc2S4", "space_group": "Fd-3m", "lattice_lengths_A": [10.634, 10.634, 10.634], "face": "(100)", "cells_in_the_ending": 1, "outer_planes_before_relaxing": "ScS₂, Mg at 1.4 Å, Sc₂S₄ at 2.7 Å (the cut goes through a plane of Sc₂S₄, and leaves it partly filled, with ScS₂)", "on_the_relaxed_bare_face": "each element's outermost atom lies at a depth of 0.0 Å for S, 1.3 Å for Sc and 1.5 Å for Mg", "note": "The lattice lengths are the unstrained crystal's, and the bare levels the strained film's.", "hse06_gap_eV": 2.61, "r2scan_rvv10_gap_without_spin_orbit_coupling_eV": 1.96, "spin_orbit_coupling_included": false, "bare_ionisation_energy_eV": 7.8, "bare_electron_affinity_eV": 5.19}, "fit": "1 cell of MgSc₂S₄(100) on 2 of YTaO₄(001), with [011] along [110], in 55.5 Å² and 133 atoms; the film is strained by +2.1% and −3.9% in the plane and +1.1% along its normal", "values": {"valence_offset_eV": 2.55, "conduction_offset_eV": -0.47, "work_of_separation_J_per_m2": 1.23, "shortest_distance_across_A": 2.04, "interface_dipole_eV": 1.72, "alignment": "straddling (type I), with the lower conduction edge in MgSc₂S₄ and the higher valence edge in MgSc₂S₄"}, "standard_errors": {}, "definitions": {"valence_offset_eV": "The film's valence edge less the substrate's.", "conduction_offset_eV": "The film's conduction edge less the substrate's.", "work_of_separation_J_per_m2": "The energy to part the interface into two relaxed slabs, with the film still strained.", "shortest_distance_across_A": "The shortest distance between an atom of the substrate and one of the film.", "interface_dipole_eV": "How far joining raises the film's levels against the substrate's, from where a common vacuum level puts them."}, "search": ["the learned potential PET-MAD, with D3's dispersion, relaxed 32 placings, and has a work of separation of 1.25 J/m² for this one", "YTaO₄ ends, before relaxing and in one cell of its face, in O, O at 0.5 Å, YTa at 1.3 Å, O at 2.1 Å (the cut goes through a plane of O₂, and leaves it partly filled, with O)", "MgSc₂S₄ ends, before relaxing and in one cell of its face, in ScS₂, Mg at 1.4 Å, Sc₂S₄ at 2.7 Å (the cut goes through a plane of Sc₂S₄, and leaves it partly filled, with ScS₂)"], "other_endings": [], "bonding": "shortest distance across 2.04 Å (Mg–O, the film's atom first); contacts within 1.17 times their covalent radii and 0.7 Å of both atoms' shortest: Mg–O 1.8 per nm² at 2.04 Å, Sc–O 3.6 per nm² at 2.09–2.10 Å, S–Y 3.6 per nm² at 2.62–2.71 Å, S–Ta 1.8 per nm² at 2.83 Å", "structure": {"cell_A": [[5.108, 5.432, 0.0], [-5.108, 5.432, 0.0], [0.0, 0.0, 51.2]], "symbols": "O O Y Ta O O O O Y Ta O O O O Y Ta O O O O Y Ta O O O O Y Ta O O O O Y Ta O O O O Y Ta O O O O Y Ta O O O O Y Ta O O O O Y Ta O O O O Y Ta O O O O Y Ta O O O O Y Ta O O O O Y Ta O O S Sc S Mg S S Sc Sc S S Mg S S Sc Sc S S Mg S S Sc Sc S S Mg S S Sc Sc S S Mg S S Sc Sc S S Mg S S Sc Sc S S Mg S Sc S", "substrate_atoms": 84, "positions_from_the_learned_potential_A": [[0.2, 2.72, 6.65], [-1.8, 5.75, 6.82], [1.83, 4.14, 7.74], [-0.7, 6.94, 7.7], [-4.49, 5.81, 8.45], [-2.02, 7.9, 8.79], [0.45, 2.99, 9.26], [3.04, 5.03, 9.52], [-3.46, 6.72, 10.34], [-0.89, 9.25, 10.35], [0.25, 5.04, 11.16], [-2.24, 8.46, 11.57], [0.13, 2.42, 11.78], [-2.38, 5.88, 12.2], [1.35, 4.16, 12.99], [-1.2, 7.09, 12.99], [-0.02, 5.88, 13.78], [-2.53, 7.81, 14.26], [-0.17, 8.48, 14.34], [2.42, 4.99, 14.82], [1.05, 1.27, 15.62], [-1.5, 9.21, 15.62], [-0.32, 10.42, 16.41], [2.28, 3.05, 16.89], [-0.47, 7.81, 16.97], [-2.98, 5.88, 17.45], [0.75, 4.16, 18.25], [-1.8, 7.09, 18.25], [-0.62, 5.88, 19.04], [1.97, 2.41, 19.48], [-0.76, 8.48, 19.66], [1.84, 5.04, 20.07], [0.48, 1.32, 20.87], [2.97, 3.8, 20.88], [4.07, 5.09, 21.77], [1.66, 3.05, 22.02], [-1.01, 7.83, 22.29], [-3.68, 5.94, 22.76], [0.16, 4.14, 23.59], [-2.27, 6.94, 23.53], [-1.58, 5.45, 24.29], [1.88, 2.7, 24.66], [0.2, 8.15, 6.65], [3.31, 5.75, 6.82], [-3.28, 4.14, 7.74], [-0.7, 1.51, 7.7], [0.62, 5.81, 8.45], [-2.02, 2.47, 8.79], [0.45, 8.42, 9.26], [-2.07, 5.03, 9.52], [1.64, 6.72, 10.34], [-0.89, 3.82, 10.35], [0.25, 10.48, 11.16], [-2.24, 3.03, 11.57], [0.13, 7.85, 11.78], [2.73, 5.88, 12.2], [-3.75, 4.16, 12.99], [-1.2, 1.66, 12.99], [-0.02, 0.44, 13.78], [2.58, 7.81, 14.26], [-0.17, 3.05, 14.34], [-2.68, 4.99, 14.82], [1.05, 6.7, 15.62], [-1.5, 3.77, 15.62], [-0.32, 4.99, 16.41], [-2.83, 3.05, 16.89], [-0.47, 2.38, 16.97], [2.12, 5.88, 17.45], [0.75, 9.59, 18.25], [3.31, 7.09, 18.25], [4.49, 5.88, 19.04], [1.98, 7.84, 19.49], [-0.75, 3.03, 19.66], [-3.28, 5.0, 20.12], [0.46, 6.7, 20.89], [-2.1, 3.78, 20.88], [-0.93, 4.98, 21.7], [1.76, 8.37, 22.1], [-0.92, 2.35, 22.42], [1.41, 5.86, 22.86], [0.3, 9.54, 23.33], [2.95, 6.75, 23.49], [3.82, 5.38, 24.46], [2.68, 7.9, 24.88], [-4.22, 6.01, 44.55], [-0.47, 9.8, 43.66], [0.06, 7.56, 44.24], [0.69, 1.88, 42.6], [3.14, 6.88, 42.05], [0.4, 9.4, 41.38], [0.4, 6.84, 41.97], [-2.17, 4.07, 41.57], [-2.18, 6.61, 41.57], [0.38, 4.18, 41.75], [4.03, 5.56, 40.21], [-2.07, 4.14, 39.09], [0.48, 6.61, 39.22], [0.46, 4.06, 39.04], [-2.07, 6.74, 39.03], [2.96, 3.88, 38.9], [0.46, 1.48, 38.93], [1.69, 8.1, 37.69], [-2.16, 6.85, 36.45], [0.42, 3.91, 36.45], [0.41, 1.31, 36.35], [2.96, 4.02, 36.35], [2.97, 6.62, 36.24], [0.39, 9.57, 36.25], [-0.87, 5.38, 35.0], [2.96, 4.15, 33.76], [0.4, 1.18, 33.76], [0.41, 9.46, 33.66], [2.96, 6.74, 33.66], [-2.15, 3.9, 33.56], [0.41, 6.87, 33.56], [1.69, 2.66, 32.32], [2.98, 6.81, 31.08], [0.41, 9.34, 31.1], [0.41, 6.71, 31.01], [-2.17, 3.94, 30.92], [-2.18, 6.54, 30.93], [0.38, 4.13, 30.88], [4.42, 5.48, 29.53], [-2.18, 4.11, 28.26], [0.36, 6.75, 28.57], [0.43, 4.1, 28.29], [-2.22, 6.69, 28.47], [3.01, 3.84, 28.32], [0.45, 1.53, 27.96], [1.74, 7.7, 26.66], [0.83, 5.16, 26.01], [2.94, 4.06, 25.81], [-0.31, 8.02, 25.37]], "relaxed_positions_A": [[0.2, 2.72, 6.65], [-1.8, 5.75, 6.82], [1.83, 4.14, 7.74], [-0.7, 6.94, 7.7], [-4.49, 5.81, 8.45], [-2.02, 7.9, 8.79], [0.45, 2.99, 9.26], [3.04, 5.03, 9.52], [-3.46, 6.72, 10.34], [-0.89, 9.25, 10.35], [0.25, 5.04, 11.16], [-2.24, 8.46, 11.57], [0.13, 2.42, 11.78], [-2.38, 5.88, 12.2], [1.35, 4.16, 12.99], [-1.2, 7.09, 12.99], [-0.02, 5.88, 13.78], [-2.53, 7.81, 14.26], [-0.17, 8.48, 14.34], [2.42, 4.99, 14.82], [1.05, 1.27, 15.62], [-1.5, 9.21, 15.62], [-0.32, 10.42, 16.41], [2.28, 3.05, 16.89], [-0.47, 7.81, 16.97], [-2.98, 5.88, 17.45], [0.75, 4.16, 18.25], [-1.8, 7.09, 18.25], [-0.62, 5.88, 19.04], [1.97, 2.41, 19.47], [-0.77, 8.48, 19.63], [1.84, 5.04, 20.06], [0.47, 1.33, 20.87], [2.97, 3.8, 20.87], [4.07, 5.08, 21.75], [1.65, 3.06, 22.01], [-1.03, 7.84, 22.26], [-3.69, 5.95, 22.75], [0.15, 4.14, 23.59], [-2.27, 6.96, 23.53], [-1.59, 5.44, 24.27], [1.85, 2.71, 24.64], [0.2, 8.15, 6.65], [3.31, 5.75, 6.82], [-3.28, 4.14, 7.74], [-0.7, 1.51, 7.7], [0.62, 5.81, 8.45], [-2.02, 2.47, 8.79], [0.45, 8.42, 9.26], [-2.07, 5.03, 9.52], [1.64, 6.72, 10.34], [-0.89, 3.82, 10.35], [0.25, 10.48, 11.16], [-2.24, 3.03, 11.57], [0.13, 7.85, 11.78], [2.73, 5.88, 12.2], [-3.75, 4.16, 12.99], [-1.2, 1.66, 12.99], [-0.02, 0.44, 13.78], [2.58, 7.81, 14.26], [-0.17, 3.05, 14.34], [-2.68, 4.99, 14.82], [1.05, 6.7, 15.62], [-1.5, 3.77, 15.62], [-0.32, 4.99, 16.41], [-2.83, 3.05, 16.89], [-0.47, 2.38, 16.97], [2.12, 5.88, 17.45], [0.75, 9.59, 18.25], [3.31, 7.09, 18.25], [4.49, 5.88, 19.04], [1.97, 7.83, 19.49], [-0.76, 3.04, 19.64], [-3.28, 5.0, 20.11], [0.46, 6.69, 20.89], [-2.1, 3.78, 20.88], [-0.93, 4.99, 21.68], [1.75, 8.37, 22.09], [-0.94, 2.35, 22.4], [1.39, 5.87, 22.85], [0.3, 9.56, 23.33], [2.93, 6.77, 23.49], [3.81, 5.39, 24.44], [2.65, 7.9, 24.88], [-4.24, 6.01, 44.57], [-0.49, 9.8, 43.68], [0.04, 7.57, 44.26], [0.67, 1.88, 42.63], [3.12, 6.89, 42.07], [0.38, 9.4, 41.4], [0.38, 6.85, 41.99], [-2.19, 4.08, 41.59], [-2.2, 6.62, 41.59], [0.36, 4.19, 41.77], [4.01, 5.57, 40.23], [-2.1, 4.15, 39.11], [0.46, 6.62, 39.24], [0.44, 4.07, 39.06], [-2.09, 6.75, 39.05], [2.94, 3.88, 38.92], [0.43, 1.48, 38.95], [1.66, 8.1, 37.71], [-2.18, 6.86, 36.47], [0.4, 3.91, 36.47], [0.38, 1.31, 36.37], [2.94, 4.03, 36.37], [2.95, 6.63, 36.26], [0.37, 9.57, 36.27], [-0.89, 5.38, 35.02], [2.94, 4.16, 33.78], [0.38, 1.19, 33.78], [0.38, 9.46, 33.68], [2.94, 6.75, 33.68], [-2.17, 3.9, 33.58], [0.39, 6.87, 33.58], [1.66, 2.67, 32.34], [2.96, 6.81, 31.08], [0.38, 9.33, 31.11], [0.39, 6.71, 31.04], [-2.19, 3.92, 30.95], [-2.21, 6.53, 30.95], [0.36, 4.12, 30.87], [4.41, 5.49, 29.55], [-2.2, 4.11, 28.25], [0.31, 6.75, 28.57], [0.4, 4.11, 28.28], [-2.24, 6.7, 28.5], [2.99, 3.85, 28.32], [0.43, 1.53, 27.94], [1.71, 7.74, 26.68], [0.83, 5.18, 26.0], [2.93, 4.06, 25.81], [-0.35, 8.0, 25.33]], "largest_force_eV_per_A": 0.014}, "notes_on_the_results": {"warnings": ["YTaO₄'s bare levels, and so the dipole, are those of its partly filled plane, and may be far from a real surface's. So may the line-up, where the crystals hardly bond.", "MgSc₂S₄'s bare levels, and so the dipole, are those of its partly filled plane, and may be far from a real surface's. So may the line-up, where the crystals hardly bond.", "The joined cell has rearranged, moving an atom of O in YTaO₄ by 1.3 Å and an atom of S in MgSc₂S₄ by 1.7 Å, and another search could end elsewhere.", "Alone, the slab of MgSc₂S₄ has rearranged, moving an atom of S by 2.1 Å. Its bare levels are that slab's, and the work is measured against it."]}, "run_times": ["structure search with the learned potential PET-MAD and D3 (133 atoms): 491 s on 16 vCPUs (AMD EPYC).", "r²SCAN+rVV10 potentials and edges of a bulk crystal in our DFT code, 2 runs (12 to 14 atoms): 4 to 10 s each on 16 vCPUs (AMD EPYC).", "HSE06 band edges of a bulk crystal in our DFT code, 2 runs (12 to 14 atoms): 12 s each on 16 vCPUs (AMD EPYC).", "r²SCAN+rVV10 relaxation of a slab in our DFT code, 3 runs (49 to 133 atoms): 37 to 148 s each on 16 vCPUs (AMD EPYC).", "r²SCAN+rVV10 single point of a slab in our DFT code, 3 runs (49 to 133 atoms): 30 to 137 s each on 16 vCPUs (AMD EPYC)."]}